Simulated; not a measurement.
{"material": "I4/mmm Cs₂HgO₂(001) on P6₃mc CdSe(10-10)", "family": "junctions of semiconductors and insulators", "design": {"substrate": "CdSe", "film": "Cs2HgO2", "fit": 1}, "method": "One abrupt interface between two stoichiometric slabs in vacuum, at 0 K, with the film strained to the substrate. Indices are on the axes of each space group's standard setting. Each crystal was relaxed beforehand in r²SCAN+rVV10 in VASP. The learned potential PET-MAD ranked its faces and endings, and with D3 chose the arrangement, and but for magnetic metals and some other magnets set the film's thinning and inner displacements and each slab's far face, which DFT holds as they are. r²SCAN+rVV10 in our DFT code (PAW, 480 eV, dipole correction) relaxed up to 6 Å on each side of the interface, and the same atoms of each slab alone, for up to three pairs of endings. The values are those of the pair with the highest work of separation less the cost of its two cuts, which is the potential's less what the bare slabs gain in DFT. Band edges are those of the unstrained bulk crystals in HSE06, plus any spin–orbit shift from r²SCAN in VASP, lined up by the atoms' potentials in each slab's middle, and followed to the interface along any field there.", "check_against_measurements": {"summary": "The valence offsets were compared with published measurements on 103 pairs, whatever face was measured, and the conduction offsets on 40, many of them derived from measured gaps. They were 0.91 and 0.93 eV off (root mean square). Half of the valence offsets were within 0.38 eV, but 19 missed by over 1 eV, and the worst by 3.9 eV. Sorted afterwards, those with a face that is said to be made neutral by a partly filled plane, or with a warning of a field, did no better than predicting no change, and those with a gap of over 6 eV were about 1.2 eV off. The work and the dipole are unchecked. About a fifth of the library was added after this comparison: most of its magnets, ordered alloys and semimetals, every crystal of over 24 atoms, and those with Pr, Nd or a noble gas.", "properties": {"valence offset": {"bar": "missed, with a mean error in a change of 0.92 eV, against a bar of 0.35 and 1.76 for predicting no change", "least_change_taken_as_resolved": "0.95 eV"}, "conduction offset": {"bar": "missed, with a mean error in a change of 0.70 eV, against a bar of 0.35 and 1.42 for predicting no change", "least_change_taken_as_resolved": "0.95 eV"}}}, "known_limit": "Our DFT code often warns that a k-mesh, which is shifted off Γ, lacks the crystal's symmetry. For 107 bulk crystals with that warning, the HSE06 gaps were within 0.1 eV of VASP's. Its effect on the slabs is untested.", "warnings": ["Nothing tests how far the two crystals would react in time, or whether this interface could be grown. Other faces, endings or oxygen contents can give very different values."], "caution": "Some of these results are doubtful; see the notes after them.", "substrate": {"formula": "CdSe", "space_group": "P6_3mc", "lattice_lengths_A": [4.328, 4.328, 7.049], "face": "(10-10)", "cells_in_the_ending": 1, "outer_planes_before_relaxing": "CdSe, CdSe at 1.2 Å", "on_the_relaxed_bare_face": "each element's outermost atom lies at a depth of 0.0 Å for Se and 0.8 Å for Cd", "hse06_gap_eV": 1.46, "r2scan_rvv10_gap_without_spin_orbit_coupling_eV": 1.08, "spin_orbit_coupling_included": true, "bare_ionisation_energy_eV": 6.23, "bare_electron_affinity_eV": 4.77}, "film": {"formula": "Cs2HgO2", "space_group": "I4/mmm", "lattice_lengths_A": [4.358, 4.358, 14.579], "face": "(001)", "cells_in_the_ending": 1, "outer_planes_before_relaxing": "Cs, O at 0.4 Å, Hg at 2.4 Å", "on_the_relaxed_bare_face": "each element's outermost atom lies at a depth of 0.0 Å for Cs, 0.5 Å for O and 2.5 Å for Hg", "note": "The lattice lengths are the unstrained crystal's, and the bare levels the strained film's.", "hse06_gap_eV": 3.41, "r2scan_rvv10_gap_without_spin_orbit_coupling_eV": 2.44, "spin_orbit_coupling_included": true, "bare_ionisation_energy_eV": 3.36, "bare_electron_affinity_eV": -0.05}, "fit": "5 cells of Cs₂HgO₂(001) on 3 of CdSe(10-10), with [010] along [1-210], in 91.5 Å² and 147 atoms; the film is strained by −0.7% and −2.9% in the plane and +1.6% along its normal", "values": {"valence_offset_eV": 0.8, "conduction_offset_eV": 2.75, "work_of_separation_J_per_m2": 0.36, "shortest_distance_across_A": 2.14, "interface_dipole_eV": -2.07, "alignment": "staggered (type II), with the lower conduction edge in CdSe and the higher valence edge in Cs₂HgO₂"}, "standard_errors": {"valence_offset_eV": 0.2, "conduction_offset_eV": 0.2, "interface_dipole_eV": 0.2}, "definitions": {"valence_offset_eV": "The film's valence edge less the substrate's.", "conduction_offset_eV": "The film's conduction edge less the substrate's.", "work_of_separation_J_per_m2": "The energy to part the interface into two relaxed slabs, with the film still strained.", "shortest_distance_across_A": "The shortest distance between an atom of the substrate and one of the film.", "interface_dipole_eV": "How far joining raises the film's levels against the substrate's, from where a common vacuum level puts them.", "standard_errors": "Rough allowances for tied endings, a field in a slab, charge in r²SCAN's bands or a semimetal's gap on the k-mesh. They aren't statistical, and leave out the method's own error."}, "search": ["the learned potential PET-MAD, with D3's dispersion, relaxed 32 placings, and has a work of separation of 0.39 J/m² for this one", "CdSe ends, before relaxing and in one cell of its face, in CdSe, CdSe at 1.2 Å", "Cs₂HgO₂ ends, before relaxing and in one cell of its face, in Cs, O at 0.4 Å, Hg at 2.4 Å"], "other_endings": [], "bonding": "shortest distance across 2.14 Å (O–Cd, the film's atom first); contacts within 1.17 times their covalent radii and 0.7 Å of both atoms' shortest: O–Cd 1.1 per nm² at 2.14 Å, Cs–Se 10.9 per nm² at 3.57–4.02 Å, Cs–Cd 7.6 per nm² at 3.93–4.25 Å", "structure": {"cell_A": [[4.328, 0.0, 0.0], [0.0, 21.146, 0.0], [0.0, 0.0, 56.0]], "symbols": "Cd Se Cd Se Cd Se Cd Se Cd Se Cd Se Cd Se Cd Se Cd Se Cd Se Cd Se Cd Se Cd Se Cd Se Cd Se Cd Se Cd Se Cd Se Cd Se Cd Se Cd Se Cd Se Cd Se Cd Se Cd Se Cd Se Cd Se Cd Se Cd Se Cd Se Cd Se Cd Se Cd Se Cd Se Cd Se Cd Se Cs O Hg O Cs Cs O Hg O Cs Cs O Hg O Cs Cs O Hg O Cs Cs O Hg O Cs Cs O Hg O Cs Cs O Hg O Cs Cs O Hg O Cs Cs O Hg O Cs Cs O Hg O Cs Cs O Hg O Cs Cs O Hg O Cs Cs O Hg O Cs Cs O Hg O Cs Cs O Hg O Cs", "substrate_atoms": 72, "positions_from_the_learned_potential_A": [[2.17, 6.54, 7.44], [2.16, 4.15, 6.6], [0.0, 3.52, 7.95], [0.0, 0.8, 8.07], [0.0, 7.0, 10.59], [4.33, 4.35, 10.5], [2.16, 3.52, 11.78], [2.16, 0.87, 11.78], [2.16, 7.05, 14.28], [2.16, 4.39, 14.28], [0.0, 3.52, 15.53], [0.0, 0.87, 15.53], [4.33, 7.05, 18.03], [4.33, 4.39, 18.03], [2.16, 3.52, 19.28], [2.16, 0.87, 19.28], [2.16, 7.05, 21.78], [2.16, 4.39, 21.78], [0.0, 3.6, 23.14], [4.33, 0.93, 22.95], [0.0, 6.78, 25.49], [4.33, 4.14, 25.82], [2.16, 3.18, 27.21], [2.16, 0.56, 26.85], [2.17, 13.58, 7.44], [2.16, 11.2, 6.6], [0.0, 10.57, 7.95], [0.0, 7.85, 8.07], [0.0, 14.05, 10.59], [4.33, 11.4, 10.5], [2.16, 10.57, 11.78], [2.16, 7.92, 11.78], [2.16, 14.1, 14.28], [2.16, 11.44, 14.28], [0.0, 10.57, 15.53], [0.0, 7.92, 15.53], [4.33, 14.1, 18.03], [4.33, 11.44, 18.03], [2.16, 10.57, 19.28], [2.16, 7.92, 19.28], [2.16, 14.1, 21.78], [2.16, 11.44, 21.78], [0.0, 10.52, 22.94], [4.33, 7.87, 23.06], [0.0, 14.09, 25.42], [0.01, 11.38, 25.51], [2.17, 10.0, 25.9], [2.17, 7.65, 26.79], [2.17, 20.63, 7.44], [2.16, 18.25, 6.6], [0.0, 17.62, 7.95], [0.0, 14.9, 8.07], [0.0, 21.1, 10.59], [4.33, 18.45, 10.5], [2.16, 17.62, 11.78], [2.16, 14.97, 11.78], [2.16, 21.14, 14.28], [2.16, 18.49, 14.28], [0.0, 17.62, 15.53], [0.0, 14.97, 15.53], [4.33, 21.14, 18.03], [4.33, 18.49, 18.03], [2.16, 17.62, 19.28], [2.16, 14.97, 19.28], [2.16, 21.14, 21.78], [2.16, 18.49, 21.78], [0.0, 17.65, 22.96], [4.33, 14.99, 22.97], [0.0, 0.23, 25.44], [0.0, 18.53, 25.48], [2.17, 17.17, 25.88], [2.17, 14.79, 26.74], [0.01, 18.12, 49.4], [2.17, 16.01, 48.78], [2.17, 20.23, 46.82], [2.16, 20.23, 44.85], [4.33, 18.11, 44.38], [2.16, 20.23, 41.88], [4.33, 18.11, 41.41], [4.33, 18.11, 39.43], [4.33, 18.11, 37.44], [2.16, 16.0, 36.97], [4.33, 18.11, 34.48], [2.16, 16.03, 34.1], [2.17, 20.17, 32.18], [2.18, 20.07, 30.24], [0.01, 18.04, 29.37], [0.01, 13.89, 49.4], [2.17, 11.78, 48.78], [2.17, 16.0, 46.82], [2.16, 16.0, 44.85], [4.33, 13.88, 44.38], [2.16, 16.0, 41.88], [4.33, 13.88, 41.41], [4.33, 13.88, 39.43], [4.33, 13.88, 37.44], [2.16, 11.77, 36.97], [4.33, 13.88, 34.48], [2.16, 11.75, 34.05], [2.16, 16.05, 32.12], [2.18, 16.06, 30.18], [0.0, 13.9, 29.58], [0.01, 9.66, 49.4], [2.17, 7.55, 48.78], [2.17, 11.77, 46.82], [2.16, 11.77, 44.85], [4.33, 9.65, 44.38], [2.16, 11.77, 41.88], [4.33, 9.66, 41.41], [4.33, 9.66, 39.43], [4.33, 9.65, 37.44], [2.16, 7.54, 36.97], [4.33, 9.66, 34.48], [2.16, 7.45, 34.16], [2.16, 11.75, 32.07], [2.18, 11.76, 30.13], [0.01, 9.74, 29.41], [0.01, 5.43, 49.4], [2.17, 3.32, 48.78], [2.17, 7.54, 46.82], [2.16, 7.54, 44.85], [4.33, 5.43, 44.38], [2.16, 7.54, 41.88], [4.33, 5.43, 41.41], [4.33, 5.43, 39.43], [4.33, 5.43, 37.44], [2.16, 3.31, 36.97], [4.33, 5.43, 34.48], [2.16, 3.32, 33.33], [2.16, 7.56, 32.18], [2.17, 7.68, 30.25], [4.33, 5.84, 29.31], [0.01, 1.2, 49.4], [2.17, 20.24, 48.78], [2.17, 3.32, 46.82], [2.16, 3.31, 44.85], [4.33, 1.2, 44.38], [2.16, 3.31, 41.88], [4.33, 1.2, 41.41], [4.33, 1.2, 39.43], [4.33, 1.2, 37.44], [2.16, 20.23, 36.97], [4.33, 1.2, 34.48], [2.16, 20.32, 34.15], [2.16, 3.42, 31.38], [2.18, 3.53, 29.37], [0.0, 0.89, 29.62]], "relaxed_positions_A": [[2.17, 6.54, 7.44], [2.16, 4.15, 6.6], [0.0, 3.52, 7.95], [0.0, 0.8, 8.07], [0.0, 7.0, 10.59], [4.33, 4.35, 10.5], [2.16, 3.52, 11.78], [2.16, 0.87, 11.78], [2.16, 7.05, 14.28], [2.16, 4.39, 14.28], [0.0, 3.52, 15.53], [0.0, 0.87, 15.53], [4.33, 7.05, 18.03], [4.33, 4.39, 18.03], [2.16, 3.52, 19.28], [2.16, 0.87, 19.28], [2.16, 7.05, 21.78], [2.16, 4.39, 21.78], [0.0, 3.6, 23.17], [4.33, 0.93, 22.92], [0.0, 6.8, 25.51], [4.33, 4.16, 25.79], [2.16, 3.2, 27.22], [2.17, 0.57, 26.82], [2.17, 13.58, 7.44], [2.16, 11.2, 6.6], [0.0, 10.57, 7.95], [0.0, 7.85, 8.07], [0.0, 14.05, 10.59], [4.33, 11.4, 10.5], [2.16, 10.57, 11.78], [2.16, 7.92, 11.78], [2.16, 14.1, 14.28], [2.16, 11.44, 14.28], [0.0, 10.57, 15.53], [0.0, 7.92, 15.53], [4.33, 14.1, 18.03], [4.33, 11.44, 18.03], [2.16, 10.57, 19.28], [2.16, 7.92, 19.28], [2.16, 14.1, 21.78], [2.16, 11.44, 21.78], [0.0, 10.52, 22.96], [4.33, 7.87, 23.05], [0.0, 14.12, 25.45], [0.0, 11.41, 25.49], [2.17, 10.04, 25.95], [2.17, 7.67, 26.79], [2.17, 20.63, 7.44], [2.16, 18.25, 6.6], [0.0, 17.62, 7.95], [0.0, 14.9, 8.07], [0.0, 21.1, 10.59], [4.33, 18.45, 10.5], [2.16, 17.62, 11.78], [2.16, 14.97, 11.78], [2.16, 21.14, 14.28], [2.16, 18.49, 14.28], [0.0, 17.62, 15.53], [0.0, 14.97, 15.53], [4.33, 21.14, 18.03], [4.33, 18.49, 18.03], [2.16, 17.62, 19.28], [2.16, 14.97, 19.28], [2.16, 21.14, 21.78], [2.16, 18.49, 21.78], [0.0, 17.65, 22.98], [4.33, 14.99, 22.96], [0.0, 0.24, 25.44], [0.0, 18.55, 25.48], [2.17, 17.19, 25.95], [2.17, 14.79, 26.76], [0.0, 18.11, 49.38], [2.17, 16.0, 48.77], [2.17, 20.22, 46.8], [2.16, 20.22, 44.83], [4.33, 18.1, 44.36], [2.16, 20.22, 41.87], [4.33, 18.11, 41.39], [4.33, 18.11, 39.41], [4.33, 18.1, 37.42], [2.16, 15.99, 36.95], [4.33, 18.11, 34.46], [2.16, 16.02, 34.08], [2.16, 20.17, 32.17], [2.17, 20.09, 30.22], [0.01, 18.03, 29.42], [0.0, 13.88, 49.38], [2.17, 11.77, 48.77], [2.17, 15.99, 46.8], [2.16, 15.99, 44.83], [4.33, 13.88, 44.36], [2.16, 15.99, 41.87], [4.33, 13.88, 41.39], [4.33, 13.88, 39.41], [4.33, 13.88, 37.42], [2.16, 11.76, 36.95], [4.33, 13.88, 34.46], [2.16, 11.73, 34.03], [2.17, 16.06, 32.11], [2.17, 16.07, 30.16], [0.0, 13.9, 29.63], [0.0, 9.65, 49.38], [2.17, 7.54, 48.77], [2.17, 11.76, 46.8], [2.16, 11.76, 44.83], [4.33, 9.65, 44.36], [2.16, 11.76, 41.87], [4.33, 9.65, 41.39], [4.33, 9.65, 39.41], [4.33, 9.65, 37.42], [2.16, 7.53, 36.95], [4.33, 9.65, 34.46], [2.16, 7.43, 34.14], [2.17, 11.73, 32.06], [2.17, 11.75, 30.11], [0.0, 9.75, 29.46], [0.0, 5.42, 49.38], [2.17, 3.31, 48.77], [2.17, 7.54, 46.8], [2.16, 7.53, 44.83], [4.33, 5.42, 44.36], [2.16, 7.53, 41.87], [4.33, 5.42, 41.39], [4.33, 5.42, 39.41], [4.33, 5.42, 37.42], [2.16, 3.3, 36.95], [4.33, 5.42, 34.46], [2.16, 3.3, 33.28], [2.16, 7.55, 32.17], [2.17, 7.68, 30.23], [4.33, 5.87, 29.33], [0.0, 1.19, 49.38], [2.17, 20.23, 48.77], [2.17, 3.31, 46.8], [2.16, 3.3, 44.83], [4.33, 1.19, 44.36], [2.16, 3.3, 41.87], [4.33, 1.19, 41.39], [4.33, 1.19, 39.41], [4.33, 1.19, 37.42], [2.16, 20.22, 36.95], [4.33, 1.19, 34.46], [2.16, 20.31, 34.13], [2.16, 3.42, 31.34], [2.18, 3.59, 29.32], [0.0, 0.88, 29.65]], "largest_force_eV_per_A": 0.016}, "notes_on_the_results": {"warnings": ["In r²SCAN's narrower gaps the two crystals' bands overlap, so charge that passes between them may make the offsets too small."]}, "run_times": ["structure search with the learned potential PET-MAD and D3 (147 atoms): 153 s on 16 vCPUs (AMD EPYC).", "r²SCAN+rVV10 potentials and edges of a bulk crystal in our DFT code, 2 runs (4 to 5 atoms): 6 to 7 s each on 16 vCPUs (AMD EPYC).", "HSE06 band edges of a bulk crystal in our DFT code, 2 runs (4 to 5 atoms): 11 to 26 s each on 16 vCPUs (AMD EPYC, Intel Xeon).", "r²SCAN+rVV10 relaxation of a slab in our DFT code, 3 runs (72 to 147 atoms): 98 to 1,357 s each on 16 vCPUs (Intel Xeon).", "r²SCAN+rVV10 single point of a slab in our DFT code, 3 runs (72 to 147 atoms): 142 to 531 s each on 16 vCPUs (Intel Xeon)."]}